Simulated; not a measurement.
{"series": "Thermal ALD from Ni(dmap)2 and SiH4 and then H2", "what_changes": "the film or its face", "about": "These values are gathered from the members' own records, and the series may have further members that aren't given here. A pair of members is compared in the methods that have both. The methods disagree on it if two put it in opposite orders, each by more than any stated margin, and it's otherwise too close to tell if one is within that margin. Signs are counted likewise. A percentage is null where the mean size is within the margin. Agreement between methods doesn't show that they're right.", "quantities": [{"quantity": "the lowest temperature at which the precursor by itself goes on depositing its metal, or a carbide, nitride, oxide or phosphide of it, in K", "methods_and_checks": ["Our own mean-field simulations of thermal ALD on one face of the film, every 25 °C from 50 to 650 °C, with rate constants from plane-wave DFT: rev-vdW-DF2's structures and vibrations, and each functional's single points. Doses are 10 Pa of the precursor for 2 s and 100 Pa of each co-reactant for 10 s. optB88-vdW is close kin to rev-vdW-DF2, and RPBE has no dispersion, which can give a molecule a false barrier to landing. The model has only the film's own surface and buries free carbon only where a quantity says so, so it can miss the decomposition that ends a real window. It assumes that by-products never return, so that an uphill cycle can run, that a dose of Si or B limits itself, and that just one layer of a compound film can react in a cycle, and mixes freely. It also assumes that H and a co-reactant's own species don't crowd the precursor's, though in DFT's layers they do. Many windows rest on that, so a note gives rev-vdW-DF2's value with shared crowding where it differs. Each cycle has its own list of steps, whose choice can change a carbon-bearing precursor's growth hundreds of times, and decide whether there is any. A full layer can jam, since a step's products need their whole size in it, which can give a false lack of growth. Growth can be very sensitive to those sizes: making one residue 7% smaller cut one cycle's a hundredfold, and giving fragments that differ only in H their own sizes, in place of one, moved some onsets by over 200 K, in several functionals alike. Growth counts as the film's where it's near its composition, the precursor doesn't go on depositing with its residues, and no one foreign solid stays favoured, with over one atom a nm² of its foreign elements on the face, through all the doses (in unlimited growth, the precursor's) of the last cycle, or of most of the last ones where they swing. One usually is after some dose, so a real film may be impure. Growth doesn't count as self-limited where a longer dose of the precursor, or of a co-reactant with Al or Zn, was found to raise the deposit steeply, to several layers. All four functionals put every checked deposition from a halide, a carbonyl or RuO4 too far uphill, by about half of its enthalpy's mean size, so a lack of growth, or etching, may be false even where they agree. This model missed our pass mark against published processes (70% of each outcome right, and temperatures within 50 K, better than guessing their median and 75% in order). So did an earlier version, whose cases guided its changes. It ran at its own doses, on flat faces, and is fitted to no case, but wasn't built blind to any. Growth counted, self-limited or not, at any temperature that the paper tried, unless one foreign solid stayed favoured. The figures are rev-vdW-DF2's. Its new cases are too few for a pass. Of 6 processes that grew the metal, it grew it in 3, but all of those are just old cases with one more dose. In 6 that grew an oxide or a nitride, it grew no metal, but nothing else either. For 7 precursors, its temperatures of decomposition were a mean 219 K from the published ones (42% of the absolute temperature; +162 K with its sign), or 120 K (23%; +40 K) if their carbon can become graphite, against 85 K for guessing their median. Many of the published ones are only upper bounds, and one is disputed. On the old cases, which are no test of the changes, it grew the metal in 19 of the 24 that did (RPBE in 4, and rev-vdW-DF2 in 2 if every adsorbate crowds every other), and wrongly in 3 of the 11 that didn't. It was off by 78 K (16%; +58 K) in 18 lowest reported temperatures of growth, against 47 K for guessing, and by 267 K (50%; +255 K) in 8 of decomposition, or 126 K (24%; +37 K) with graphite, against 86 K. Temperatures outside 50 to 650 °C count as those ends, and without graphite 9 of the 15 precursors didn't decompose below 650 °C. Most of the processes that grew the metal burn the ligands of Ru, Rh or Ir, and none confirms the model's growth from a chloride, or of a silicide or an aluminide. The model also missed our pass mark on published processes for Co, Cu, Ni, Pt, W and four nitrides, with no silicide or aluminide among them. They were listed beforehand, but the model was then changed after runs on closely related cycles, and a few weren't calculated. In rev-vdW-DF2 it grew the metal in 13 of 15 that did (7 if every adsorbate crowds every other, and 4 in RPBE), though two of those were only a Cu precursor's own decomposition. The count stayed at 13 until more of nitrogen's steps were added, which made it 14, but that came after these results had been seen, so the gain is no test. It grew the metal in just 2 of 12 more that had been set aside as poorer tests. It grew a conducting nitride in 2 of 10 that did, and only from 450 °C. Of 28 that gave an oxide, another nitride or nothing, it wrongly grew the conductor in 11 (4 with that crowding), and nothing in 14. With O₂ or O₃ as the only co-reactant, all 12 processes of Co, Cu, Ni and W really gave oxides, but it gave the metal in 7. It was off by a mean 122 K (23% of the absolute temperature; +89 K with its sign) in 11 lowest reported temperatures of growth, most of all on the nitrides, against 79 K for guessing their median. In 11 temperatures of decomposition, many only bounds and none on Cu or Ni, it was off by 264 K (51%; +264 K), or 135 K (26%; +84 K) with graphite, against 66 K. Those figures count as 650 °C the 2 that didn't grow below that, and the 7 that didn't decompose (1 with graphite)."], "members": [{"member": "NiSi(010)", "note": "Any metal from the precursor by itself grows at this compound face's rates, though it would soon cover the face, so such growth may be false. As the precursor lands, a ligand already lets go of much of its hold on the metal, so its binding includes that, and its first barriers aren't those of the whole molecule. Whether a search finds such a form is partly chance, and can make similar precursors' binding differ by over 2 eV. The precursor's carbon has no sink in the model's main runs, so any that stays shuts the face, and limits the growth by assumption. A lack of deposition by the precursor alone, or a window's upper end, is therefore no sign that it's stable. In the other limit, if its carbon can also become graphite with no barrier, which may be too easy, the precursor alone first goes on depositing at 200 °C in rev-vdW-DF2. Only bare C atoms and chains become graphite, so any other fragments can jam the face, and delay that by over 100 K. Near or below the simulated amounts of Ni* and O*, DFT's layers rebuild the face or react, so their saturation is unsure, and a real face may go on reacting.", "rev-vdW-DF2": 473.0, "r²SCAN+rVV10": 498.0, "optB88-vdW": 473.0, "RPBE": 498.0}, {"member": "NiSi(111)", "note": "No temperature can be given in rev-vdW-DF2, r²SCAN+rVV10, optB88-vdW and RPBE. As the precursor lands, a ligand already lets go of much of its hold on the metal, so its binding includes that, and its first barriers aren't those of the whole molecule. Whether a search finds such a form is partly chance, and can make similar precursors' binding differ by over 2 eV. The precursor's carbon has no sink in the model's main runs, so any that stays shuts the face, and limits the growth by assumption. A lack of deposition by the precursor alone, or a window's upper end, is therefore no sign that it's stable. In the other limit, if its carbon can also become graphite with no barrier, which may be too easy, the precursor alone still stops up to 650 °C in rev-vdW-DF2. Other residues, or fragments that don't reach bare C, can still shut the face, so that is no sign of stability either. Near or below the simulated amounts of O*, DFT's layers rebuild the face or react, so their saturation is unsure, and a real face may go on reacting."}, {"member": "NiSi₂(111)", "note": "No temperature can be given in RPBE. With shared crowding, none. Any metal from the precursor by itself grows at this compound face's rates, though it would soon cover the face, so such growth may be false. The precursor's carbon has no sink in the model's main runs, so any that stays shuts the face, and limits the growth by assumption. A lack of deposition by the precursor alone, or a window's upper end, is therefore no sign that it's stable. In the other limit, if its carbon can also become graphite with no barrier, which may be too easy, the precursor alone still stops up to 650 °C in rev-vdW-DF2. Other residues, or fragments that don't reach bare C, can still shut the face, so that is no sign of stability either. Near or below the simulated amounts of O*, DFT's layers rebuild the face or react, so their saturation is unsure, and a real face may go on reacting.", "rev-vdW-DF2": 823.0, "r²SCAN+rVV10": 898.0, "optB88-vdW": 848.0}, {"member": "δ-Ni₂Si(100)", "note": "No temperature can be given in RPBE. With shared crowding, 323 K. Any metal from the precursor by itself grows at this compound face's rates, though it would soon cover the face, so such growth may be false. The precursor's carbon has no sink in the model's main runs, so any that stays shuts the face, and limits the growth by assumption. A lack of deposition by the precursor alone, or a window's upper end, is therefore no sign that it's stable. In the other limit, if its carbon can also become graphite with no barrier, which may be too easy, the precursor alone first goes on depositing at 425 °C in rev-vdW-DF2. Only bare C atoms and chains become graphite, so any other fragments can jam the face, and delay that by over 100 K.", "rev-vdW-DF2": 698.0, "r²SCAN+rVV10": 748.0, "optB88-vdW": 723.0}], "agreement": {"margin": 25.0, "all methods but RPBE": {"on_each_member's_sign": {"agree": 3, "disagree": 0}, "on_each_pair's_order": {"agree": 3, "disagree": 0}}, "all methods": {"on_each_member's_sign": {"agree": 3, "disagree": 0}, "on_each_pair's_order": {"agree": 3, "disagree": 0}}, "r²SCAN+rVV10 against rev-vdW-DF2": {"on_each_member's_sign": {"agree": 3, "disagree": 0}, "on_each_pair's_order": {"agree": 3, "disagree": 0}, "mean_difference": 50.0, "mean_absolute_difference_as_percent_of_the_mean_size": 7.5, "mean_absolute_difference_in_changes_between_members_as_percent_of_their_mean_size": 14.3}, "optB88-vdW against rev-vdW-DF2": {"on_each_member's_sign": {"agree": 3, "disagree": 0}, "on_each_pair's_order": {"agree": 3, "disagree": 0}, "mean_difference": 16.7, "mean_absolute_difference_as_percent_of_the_mean_size": 2.5, "mean_absolute_difference_in_changes_between_members_as_percent_of_their_mean_size": 7.1}}}, {"quantity": "the lowest temperature at which one dose of the precursor by itself leaves a C atom a nm² in broken ligands, in K", "methods_and_checks": ["Our own mean-field simulations of thermal ALD on one face of the film, every 25 °C from 50 to 650 °C, with rate constants from plane-wave DFT: rev-vdW-DF2's structures and vibrations, and each functional's single points. Doses are 10 Pa of the precursor for 2 s and 100 Pa of each co-reactant for 10 s. optB88-vdW is close kin to rev-vdW-DF2, and RPBE has no dispersion, which can give a molecule a false barrier to landing. The model has only the film's own surface and buries free carbon only where a quantity says so, so it can miss the decomposition that ends a real window. It assumes that by-products never return, so that an uphill cycle can run, that a dose of Si or B limits itself, and that just one layer of a compound film can react in a cycle, and mixes freely. It also assumes that H and a co-reactant's own species don't crowd the precursor's, though in DFT's layers they do. Many windows rest on that, so a note gives rev-vdW-DF2's value with shared crowding where it differs. Each cycle has its own list of steps, whose choice can change a carbon-bearing precursor's growth hundreds of times, and decide whether there is any. A full layer can jam, since a step's products need their whole size in it, which can give a false lack of growth. Growth can be very sensitive to those sizes: making one residue 7% smaller cut one cycle's a hundredfold, and giving fragments that differ only in H their own sizes, in place of one, moved some onsets by over 200 K, in several functionals alike. Growth counts as the film's where it's near its composition, the precursor doesn't go on depositing with its residues, and no one foreign solid stays favoured, with over one atom a nm² of its foreign elements on the face, through all the doses (in unlimited growth, the precursor's) of the last cycle, or of most of the last ones where they swing. One usually is after some dose, so a real film may be impure. Growth doesn't count as self-limited where a longer dose of the precursor, or of a co-reactant with Al or Zn, was found to raise the deposit steeply, to several layers. All four functionals put every checked deposition from a halide, a carbonyl or RuO4 too far uphill, by about half of its enthalpy's mean size, so a lack of growth, or etching, may be false even where they agree. This model missed our pass mark against published processes (70% of each outcome right, and temperatures within 50 K, better than guessing their median and 75% in order). So did an earlier version, whose cases guided its changes. It ran at its own doses, on flat faces, and is fitted to no case, but wasn't built blind to any. Growth counted, self-limited or not, at any temperature that the paper tried, unless one foreign solid stayed favoured. The figures are rev-vdW-DF2's. Its new cases are too few for a pass. Of 6 processes that grew the metal, it grew it in 3, but all of those are just old cases with one more dose. In 6 that grew an oxide or a nitride, it grew no metal, but nothing else either. For 7 precursors, its temperatures of decomposition were a mean 219 K from the published ones (42% of the absolute temperature; +162 K with its sign), or 120 K (23%; +40 K) if their carbon can become graphite, against 85 K for guessing their median. Many of the published ones are only upper bounds, and one is disputed. On the old cases, which are no test of the changes, it grew the metal in 19 of the 24 that did (RPBE in 4, and rev-vdW-DF2 in 2 if every adsorbate crowds every other), and wrongly in 3 of the 11 that didn't. It was off by 78 K (16%; +58 K) in 18 lowest reported temperatures of growth, against 47 K for guessing, and by 267 K (50%; +255 K) in 8 of decomposition, or 126 K (24%; +37 K) with graphite, against 86 K. Temperatures outside 50 to 650 °C count as those ends, and without graphite 9 of the 15 precursors didn't decompose below 650 °C. Most of the processes that grew the metal burn the ligands of Ru, Rh or Ir, and none confirms the model's growth from a chloride, or of a silicide or an aluminide. The model also missed our pass mark on published processes for Co, Cu, Ni, Pt, W and four nitrides, with no silicide or aluminide among them. They were listed beforehand, but the model was then changed after runs on closely related cycles, and a few weren't calculated. In rev-vdW-DF2 it grew the metal in 13 of 15 that did (7 if every adsorbate crowds every other, and 4 in RPBE), though two of those were only a Cu precursor's own decomposition. The count stayed at 13 until more of nitrogen's steps were added, which made it 14, but that came after these results had been seen, so the gain is no test. It grew the metal in just 2 of 12 more that had been set aside as poorer tests. It grew a conducting nitride in 2 of 10 that did, and only from 450 °C. Of 28 that gave an oxide, another nitride or nothing, it wrongly grew the conductor in 11 (4 with that crowding), and nothing in 14. With O₂ or O₃ as the only co-reactant, all 12 processes of Co, Cu, Ni and W really gave oxides, but it gave the metal in 7. It was off by a mean 122 K (23% of the absolute temperature; +89 K with its sign) in 11 lowest reported temperatures of growth, most of all on the nitrides, against 79 K for guessing their median. In 11 temperatures of decomposition, many only bounds and none on Cu or Ni, it was off by 264 K (51%; +264 K), or 135 K (26%; +84 K) with graphite, against 66 K. Those figures count as 650 °C the 2 that didn't grow below that, and the 7 that didn't decompose (1 with graphite)."], "members": [{"member": "NiSi(010)", "note": "Perhaps lower in rev-vdW-DF2, r²SCAN+rVV10, optB88-vdW and RPBE. With shared crowding, 398 K. Any metal from the precursor by itself grows at this compound face's rates, though it would soon cover the face, so such growth may be false. As the precursor lands, a ligand already lets go of much of its hold on the metal, so its binding includes that, and its first barriers aren't those of the whole molecule. Whether a search finds such a form is partly chance, and can make similar precursors' binding differ by over 2 eV. The precursor's carbon has no sink in the model's main runs, so any that stays shuts the face, and limits the growth by assumption. A lack of deposition by the precursor alone, or a window's upper end, is therefore no sign that it's stable. In the other limit, if its carbon can also become graphite with no barrier, which may be too easy, the precursor alone first goes on depositing at 200 °C in rev-vdW-DF2. Only bare C atoms and chains become graphite, so any other fragments can jam the face, and delay that by over 100 K. Near or below the simulated amounts of Ni* and O*, DFT's layers rebuild the face or react, so their saturation is unsure, and a real face may go on reacting.", "rev-vdW-DF2": 323.0, "r²SCAN+rVV10": 323.0, "optB88-vdW": 323.0, "RPBE": 323.0}, {"member": "NiSi(111)", "note": "Perhaps lower in rev-vdW-DF2, r²SCAN+rVV10 and optB88-vdW. With shared crowding, 448 K. As the precursor lands, a ligand already lets go of much of its hold on the metal, so its binding includes that, and its first barriers aren't those of the whole molecule. Whether a search finds such a form is partly chance, and can make similar precursors' binding differ by over 2 eV. The precursor's carbon has no sink in the model's main runs, so any that stays shuts the face, and limits the growth by assumption. A lack of deposition by the precursor alone, or a window's upper end, is therefore no sign that it's stable. In the other limit, if its carbon can also become graphite with no barrier, which may be too easy, the precursor alone still stops up to 650 °C in rev-vdW-DF2. Other residues, or fragments that don't reach bare C, can still shut the face, so that is no sign of stability either. Near or below the simulated amounts of O*, DFT's layers rebuild the face or react, so their saturation is unsure, and a real face may go on reacting.", "rev-vdW-DF2": 323.0, "r²SCAN+rVV10": 323.0, "optB88-vdW": 323.0}, {"member": "NiSi₂(111)", "note": "None up to 923 K in RPBE. Perhaps lower in rev-vdW-DF2, r²SCAN+rVV10 and optB88-vdW. With shared crowding, 473 K. Any metal from the precursor by itself grows at this compound face's rates, though it would soon cover the face, so such growth may be false. The precursor's carbon has no sink in the model's main runs, so any that stays shuts the face, and limits the growth by assumption. A lack of deposition by the precursor alone, or a window's upper end, is therefore no sign that it's stable. In the other limit, if its carbon can also become graphite with no barrier, which may be too easy, the precursor alone still stops up to 650 °C in rev-vdW-DF2. Other residues, or fragments that don't reach bare C, can still shut the face, so that is no sign of stability either. Near or below the simulated amounts of O*, DFT's layers rebuild the face or react, so their saturation is unsure, and a real face may go on reacting.", "rev-vdW-DF2": 323.0, "r²SCAN+rVV10": 323.0, "optB88-vdW": 323.0}, {"member": "δ-Ni₂Si(100)", "note": "None up to 923 K in RPBE. Perhaps lower in rev-vdW-DF2, r²SCAN+rVV10 and optB88-vdW. With shared crowding, 373 K. Any metal from the precursor by itself grows at this compound face's rates, though it would soon cover the face, so such growth may be false. The precursor's carbon has no sink in the model's main runs, so any that stays shuts the face, and limits the growth by assumption. A lack of deposition by the precursor alone, or a window's upper end, is therefore no sign that it's stable. In the other limit, if its carbon can also become graphite with no barrier, which may be too easy, the precursor alone first goes on depositing at 425 °C in rev-vdW-DF2. Only bare C atoms and chains become graphite, so any other fragments can jam the face, and delay that by over 100 K.", "rev-vdW-DF2": 323.0, "r²SCAN+rVV10": 323.0, "optB88-vdW": 323.0}]}, {"quantity": "the lowest temperature at which the precursor by itself goes on depositing if its carbon can also become graphite with no barrier, in K", "methods_and_checks": ["Our own mean-field simulations of thermal ALD on one face of the film, every 25 °C from 50 to 650 °C, with rate constants from plane-wave DFT: rev-vdW-DF2's structures and vibrations, and each functional's single points. Doses are 10 Pa of the precursor for 2 s and 100 Pa of each co-reactant for 10 s. optB88-vdW is close kin to rev-vdW-DF2, and RPBE has no dispersion, which can give a molecule a false barrier to landing. The model has only the film's own surface and buries free carbon only where a quantity says so, so it can miss the decomposition that ends a real window. It assumes that by-products never return, so that an uphill cycle can run, that a dose of Si or B limits itself, and that just one layer of a compound film can react in a cycle, and mixes freely. It also assumes that H and a co-reactant's own species don't crowd the precursor's, though in DFT's layers they do. Many windows rest on that, so a note gives rev-vdW-DF2's value with shared crowding where it differs. Each cycle has its own list of steps, whose choice can change a carbon-bearing precursor's growth hundreds of times, and decide whether there is any. A full layer can jam, since a step's products need their whole size in it, which can give a false lack of growth. Growth can be very sensitive to those sizes: making one residue 7% smaller cut one cycle's a hundredfold, and giving fragments that differ only in H their own sizes, in place of one, moved some onsets by over 200 K, in several functionals alike. Growth counts as the film's where it's near its composition, the precursor doesn't go on depositing with its residues, and no one foreign solid stays favoured, with over one atom a nm² of its foreign elements on the face, through all the doses (in unlimited growth, the precursor's) of the last cycle, or of most of the last ones where they swing. One usually is after some dose, so a real film may be impure. Growth doesn't count as self-limited where a longer dose of the precursor, or of a co-reactant with Al or Zn, was found to raise the deposit steeply, to several layers. All four functionals put every checked deposition from a halide, a carbonyl or RuO4 too far uphill, by about half of its enthalpy's mean size, so a lack of growth, or etching, may be false even where they agree. This model missed our pass mark against published processes (70% of each outcome right, and temperatures within 50 K, better than guessing their median and 75% in order). So did an earlier version, whose cases guided its changes. It ran at its own doses, on flat faces, and is fitted to no case, but wasn't built blind to any. Growth counted, self-limited or not, at any temperature that the paper tried, unless one foreign solid stayed favoured. The figures are rev-vdW-DF2's. Its new cases are too few for a pass. Of 6 processes that grew the metal, it grew it in 3, but all of those are just old cases with one more dose. In 6 that grew an oxide or a nitride, it grew no metal, but nothing else either. For 7 precursors, its temperatures of decomposition were a mean 219 K from the published ones (42% of the absolute temperature; +162 K with its sign), or 120 K (23%; +40 K) if their carbon can become graphite, against 85 K for guessing their median. Many of the published ones are only upper bounds, and one is disputed. On the old cases, which are no test of the changes, it grew the metal in 19 of the 24 that did (RPBE in 4, and rev-vdW-DF2 in 2 if every adsorbate crowds every other), and wrongly in 3 of the 11 that didn't. It was off by 78 K (16%; +58 K) in 18 lowest reported temperatures of growth, against 47 K for guessing, and by 267 K (50%; +255 K) in 8 of decomposition, or 126 K (24%; +37 K) with graphite, against 86 K. Temperatures outside 50 to 650 °C count as those ends, and without graphite 9 of the 15 precursors didn't decompose below 650 °C. Most of the processes that grew the metal burn the ligands of Ru, Rh or Ir, and none confirms the model's growth from a chloride, or of a silicide or an aluminide. The model also missed our pass mark on published processes for Co, Cu, Ni, Pt, W and four nitrides, with no silicide or aluminide among them. They were listed beforehand, but the model was then changed after runs on closely related cycles, and a few weren't calculated. In rev-vdW-DF2 it grew the metal in 13 of 15 that did (7 if every adsorbate crowds every other, and 4 in RPBE), though two of those were only a Cu precursor's own decomposition. The count stayed at 13 until more of nitrogen's steps were added, which made it 14, but that came after these results had been seen, so the gain is no test. It grew the metal in just 2 of 12 more that had been set aside as poorer tests. It grew a conducting nitride in 2 of 10 that did, and only from 450 °C. Of 28 that gave an oxide, another nitride or nothing, it wrongly grew the conductor in 11 (4 with that crowding), and nothing in 14. With O₂ or O₃ as the only co-reactant, all 12 processes of Co, Cu, Ni and W really gave oxides, but it gave the metal in 7. It was off by a mean 122 K (23% of the absolute temperature; +89 K with its sign) in 11 lowest reported temperatures of growth, most of all on the nitrides, against 79 K for guessing their median. In 11 temperatures of decomposition, many only bounds and none on Cu or Ni, it was off by 264 K (51%; +264 K), or 135 K (26%; +84 K) with graphite, against 66 K. Those figures count as 650 °C the 2 that didn't grow below that, and the 7 that didn't decompose (1 with graphite)."], "members": [{"member": "NiSi(010)", "note": "Any metal from the precursor by itself grows at this compound face's rates, though it would soon cover the face, so such growth may be false. As the precursor lands, a ligand already lets go of much of its hold on the metal, so its binding includes that, and its first barriers aren't those of the whole molecule. Whether a search finds such a form is partly chance, and can make similar precursors' binding differ by over 2 eV. The precursor's carbon has no sink in the model's main runs, so any that stays shuts the face, and limits the growth by assumption. A lack of deposition by the precursor alone, or a window's upper end, is therefore no sign that it's stable. In the other limit, if its carbon can also become graphite with no barrier, which may be too easy, the precursor alone first goes on depositing at 200 °C in rev-vdW-DF2. Only bare C atoms and chains become graphite, so any other fragments can jam the face, and delay that by over 100 K. Near or below the simulated amounts of Ni* and O*, DFT's layers rebuild the face or react, so their saturation is unsure, and a real face may go on reacting.", "rev-vdW-DF2": 473.0, "r²SCAN+rVV10": 498.0, "optB88-vdW": 473.0, "RPBE": 498.0}, {"member": "NiSi(111)", "note": "No temperature can be given in rev-vdW-DF2, r²SCAN+rVV10, optB88-vdW and RPBE. As the precursor lands, a ligand already lets go of much of its hold on the metal, so its binding includes that, and its first barriers aren't those of the whole molecule. Whether a search finds such a form is partly chance, and can make similar precursors' binding differ by over 2 eV. The precursor's carbon has no sink in the model's main runs, so any that stays shuts the face, and limits the growth by assumption. A lack of deposition by the precursor alone, or a window's upper end, is therefore no sign that it's stable. In the other limit, if its carbon can also become graphite with no barrier, which may be too easy, the precursor alone still stops up to 650 °C in rev-vdW-DF2. Other residues, or fragments that don't reach bare C, can still shut the face, so that is no sign of stability either. Near or below the simulated amounts of O*, DFT's layers rebuild the face or react, so their saturation is unsure, and a real face may go on reacting."}, {"member": "NiSi₂(111)", "note": "No temperature can be given in rev-vdW-DF2, r²SCAN+rVV10, optB88-vdW and RPBE. Any metal from the precursor by itself grows at this compound face's rates, though it would soon cover the face, so such growth may be false. The precursor's carbon has no sink in the model's main runs, so any that stays shuts the face, and limits the growth by assumption. A lack of deposition by the precursor alone, or a window's upper end, is therefore no sign that it's stable. In the other limit, if its carbon can also become graphite with no barrier, which may be too easy, the precursor alone still stops up to 650 °C in rev-vdW-DF2. Other residues, or fragments that don't reach bare C, can still shut the face, so that is no sign of stability either. Near or below the simulated amounts of O*, DFT's layers rebuild the face or react, so their saturation is unsure, and a real face may go on reacting."}, {"member": "δ-Ni₂Si(100)", "note": "With shared crowding, 323 K. Any metal from the precursor by itself grows at this compound face's rates, though it would soon cover the face, so such growth may be false. The precursor's carbon has no sink in the model's main runs, so any that stays shuts the face, and limits the growth by assumption. A lack of deposition by the precursor alone, or a window's upper end, is therefore no sign that it's stable. In the other limit, if its carbon can also become graphite with no barrier, which may be too easy, the precursor alone first goes on depositing at 425 °C in rev-vdW-DF2. Only bare C atoms and chains become graphite, so any other fragments can jam the face, and delay that by over 100 K.", "rev-vdW-DF2": 698.0, "r²SCAN+rVV10": 748.0, "optB88-vdW": 698.0, "RPBE": 923.0}], "agreement": {"margin": 25.0, "all methods but RPBE": {"on_each_member's_sign": {"agree": 2, "disagree": 0}, "on_each_pair's_order": {"agree": 1, "disagree": 0}}, "all methods": {"on_each_member's_sign": {"agree": 2, "disagree": 0}, "on_each_pair's_order": {"agree": 1, "disagree": 0}}, "r²SCAN+rVV10 against rev-vdW-DF2": {"on_each_member's_sign": {"agree": 2, "disagree": 0}, "on_each_pair's_order": {"agree": 1, "disagree": 0}, "mean_difference": 37.5, "mean_absolute_difference_as_percent_of_the_mean_size": 6.4, "mean_absolute_difference_in_changes_between_members_as_percent_of_their_mean_size": 11.1}, "optB88-vdW against rev-vdW-DF2": {"on_each_member's_sign": {"agree": 2, "disagree": 0}, "on_each_pair's_order": {"agree": 1, "disagree": 0}, "mean_difference": 0.0, "mean_absolute_difference_as_percent_of_the_mean_size": 0.0, "mean_absolute_difference_in_changes_between_members_as_percent_of_their_mean_size": 0.0}, "RPBE against rev-vdW-DF2": {"on_each_member's_sign": {"agree": 2, "disagree": 0}, "on_each_pair's_order": {"agree": 1, "disagree": 0}, "mean_difference": 125.0, "mean_absolute_difference_as_percent_of_the_mean_size": 21.3, "mean_absolute_difference_in_changes_between_members_as_percent_of_their_mean_size": 88.9}}}, {"quantity": "the width of the film's window of self-limited growth up to 400 °C, in K (25 for each temperature in it)", "methods_and_checks": ["Our own mean-field simulations of thermal ALD on one face of the film, every 25 °C from 50 to 650 °C, with rate constants from plane-wave DFT: rev-vdW-DF2's structures and vibrations, and each functional's single points. Doses are 10 Pa of the precursor for 2 s and 100 Pa of each co-reactant for 10 s. optB88-vdW is close kin to rev-vdW-DF2, and RPBE has no dispersion, which can give a molecule a false barrier to landing. The model has only the film's own surface and buries free carbon only where a quantity says so, so it can miss the decomposition that ends a real window. It assumes that by-products never return, so that an uphill cycle can run, that a dose of Si or B limits itself, and that just one layer of a compound film can react in a cycle, and mixes freely. It also assumes that H and a co-reactant's own species don't crowd the precursor's, though in DFT's layers they do. Many windows rest on that, so a note gives rev-vdW-DF2's value with shared crowding where it differs. Each cycle has its own list of steps, whose choice can change a carbon-bearing precursor's growth hundreds of times, and decide whether there is any. A full layer can jam, since a step's products need their whole size in it, which can give a false lack of growth. Growth can be very sensitive to those sizes: making one residue 7% smaller cut one cycle's a hundredfold, and giving fragments that differ only in H their own sizes, in place of one, moved some onsets by over 200 K, in several functionals alike. Growth counts as the film's where it's near its composition, the precursor doesn't go on depositing with its residues, and no one foreign solid stays favoured, with over one atom a nm² of its foreign elements on the face, through all the doses (in unlimited growth, the precursor's) of the last cycle, or of most of the last ones where they swing. One usually is after some dose, so a real film may be impure. Growth doesn't count as self-limited where a longer dose of the precursor, or of a co-reactant with Al or Zn, was found to raise the deposit steeply, to several layers. All four functionals put every checked deposition from a halide, a carbonyl or RuO4 too far uphill, by about half of its enthalpy's mean size, so a lack of growth, or etching, may be false even where they agree. This model missed our pass mark against published processes (70% of each outcome right, and temperatures within 50 K, better than guessing their median and 75% in order). So did an earlier version, whose cases guided its changes. It ran at its own doses, on flat faces, and is fitted to no case, but wasn't built blind to any. Growth counted, self-limited or not, at any temperature that the paper tried, unless one foreign solid stayed favoured. The figures are rev-vdW-DF2's. Its new cases are too few for a pass. Of 6 processes that grew the metal, it grew it in 3, but all of those are just old cases with one more dose. In 6 that grew an oxide or a nitride, it grew no metal, but nothing else either. For 7 precursors, its temperatures of decomposition were a mean 219 K from the published ones (42% of the absolute temperature; +162 K with its sign), or 120 K (23%; +40 K) if their carbon can become graphite, against 85 K for guessing their median. Many of the published ones are only upper bounds, and one is disputed. On the old cases, which are no test of the changes, it grew the metal in 19 of the 24 that did (RPBE in 4, and rev-vdW-DF2 in 2 if every adsorbate crowds every other), and wrongly in 3 of the 11 that didn't. It was off by 78 K (16%; +58 K) in 18 lowest reported temperatures of growth, against 47 K for guessing, and by 267 K (50%; +255 K) in 8 of decomposition, or 126 K (24%; +37 K) with graphite, against 86 K. Temperatures outside 50 to 650 °C count as those ends, and without graphite 9 of the 15 precursors didn't decompose below 650 °C. Most of the processes that grew the metal burn the ligands of Ru, Rh or Ir, and none confirms the model's growth from a chloride, or of a silicide or an aluminide. The model also missed our pass mark on published processes for Co, Cu, Ni, Pt, W and four nitrides, with no silicide or aluminide among them. They were listed beforehand, but the model was then changed after runs on closely related cycles, and a few weren't calculated. In rev-vdW-DF2 it grew the metal in 13 of 15 that did (7 if every adsorbate crowds every other, and 4 in RPBE), though two of those were only a Cu precursor's own decomposition. The count stayed at 13 until more of nitrogen's steps were added, which made it 14, but that came after these results had been seen, so the gain is no test. It grew the metal in just 2 of 12 more that had been set aside as poorer tests. It grew a conducting nitride in 2 of 10 that did, and only from 450 °C. Of 28 that gave an oxide, another nitride or nothing, it wrongly grew the conductor in 11 (4 with that crowding), and nothing in 14. With O₂ or O₃ as the only co-reactant, all 12 processes of Co, Cu, Ni and W really gave oxides, but it gave the metal in 7. It was off by a mean 122 K (23% of the absolute temperature; +89 K with its sign) in 11 lowest reported temperatures of growth, most of all on the nitrides, against 79 K for guessing their median. In 11 temperatures of decomposition, many only bounds and none on Cu or Ni, it was off by 264 K (51%; +264 K), or 135 K (26%; +84 K) with graphite, against 66 K. Those figures count as 650 °C the 2 that didn't grow below that, and the 7 that didn't decompose (1 with graphite)."], "members": [{"member": "NiSi(010)", "note": "At 425 and 550 °C in RPBE the deposit's ratio of Si to Ni is over an eighth off 1, so some or all of it is another silicide or the metal, though it counts as NiSi. Any metal from the precursor by itself grows at this compound face's rates, though it would soon cover the face, so such growth may be false. As the precursor lands, a ligand already lets go of much of its hold on the metal, so its binding includes that, and its first barriers aren't those of the whole molecule. Whether a search finds such a form is partly chance, and can make similar precursors' binding differ by over 2 eV. The precursor's carbon has no sink in the model's main runs, so any that stays shuts the face, and limits the growth by assumption. A lack of deposition by the precursor alone, or a window's upper end, is therefore no sign that it's stable. In the other limit, if its carbon can also become graphite with no barrier, which may be too easy, the precursor alone first goes on depositing at 200 °C in rev-vdW-DF2. Only bare C atoms and chains become graphite, so any other fragments can jam the face, and delay that by over 100 K. In rev-vdW-DF2 at 50 to 400 °C a dose converts or removes nearly all of the main solid in the one layer within reach, so with a deeper reach it might go on. Near or below the simulated amounts of Ni* and O*, DFT's layers rebuild the face or react, so their saturation is unsure, and a real face may go on reacting.", "rev-vdW-DF2": 0.0, "r²SCAN+rVV10": 0.0, "optB88-vdW": 0.0, "RPBE": 0.0}, {"member": "NiSi(111)", "note": "As the precursor lands, a ligand already lets go of much of its hold on the metal, so its binding includes that, and its first barriers aren't those of the whole molecule. Whether a search finds such a form is partly chance, and can make similar precursors' binding differ by over 2 eV. The precursor's carbon has no sink in the model's main runs, so any that stays shuts the face, and limits the growth by assumption. A lack of deposition by the precursor alone, or a window's upper end, is therefore no sign that it's stable. In the other limit, if its carbon can also become graphite with no barrier, which may be too easy, the precursor alone still stops up to 650 °C in rev-vdW-DF2. Other residues, or fragments that don't reach bare C, can still shut the face, so that is no sign of stability either. At 275 °C in rev-vdW-DF2 the cycles don't settle, but swing, and their mean is given. Such swings need the model's uniform layer, and may not be real. In rev-vdW-DF2 at 275 and 375 to 400 °C a dose converts or removes nearly all of the main solid in the one layer within reach, so with a deeper reach it might go on. Near or below the simulated amounts of O*, DFT's layers rebuild the face or react, so their saturation is unsure, and a real face may go on reacting.", "rev-vdW-DF2": 0.0, "r²SCAN+rVV10": 0.0, "optB88-vdW": 0.0, "RPBE": 0.0}, {"member": "NiSi₂(111)", "note": "Any metal from the precursor by itself grows at this compound face's rates, though it would soon cover the face, so such growth may be false. The precursor's carbon has no sink in the model's main runs, so any that stays shuts the face, and limits the growth by assumption. A lack of deposition by the precursor alone, or a window's upper end, is therefore no sign that it's stable. In the other limit, if its carbon can also become graphite with no barrier, which may be too easy, the precursor alone still stops up to 650 °C in rev-vdW-DF2. Other residues, or fragments that don't reach bare C, can still shut the face, so that is no sign of stability either. At 225 °C in optB88-vdW the cycles don't settle, but swing, and their mean is given. Such swings need the model's uniform layer, and may not be real. Near or below the simulated amounts of O*, DFT's layers rebuild the face or react, so their saturation is unsure, and a real face may go on reacting.", "rev-vdW-DF2": 0.0, "r²SCAN+rVV10": 0.0, "optB88-vdW": 0.0, "RPBE": 0.0}, {"member": "δ-Ni₂Si(100)", "note": "Any metal from the precursor by itself grows at this compound face's rates, though it would soon cover the face, so such growth may be false. The precursor's carbon has no sink in the model's main runs, so any that stays shuts the face, and limits the growth by assumption. A lack of deposition by the precursor alone, or a window's upper end, is therefore no sign that it's stable. In the other limit, if its carbon can also become graphite with no barrier, which may be too easy, the precursor alone first goes on depositing at 425 °C in rev-vdW-DF2. Only bare C atoms and chains become graphite, so any other fragments can jam the face, and delay that by over 100 K. In rev-vdW-DF2 at 275 to 350 °C a dose converts or removes nearly all of the main solid in the one layer within reach, so with a deeper reach it might go on. Near or below the simulated amounts of Si*, DFT's layers rebuild the face or react, so their saturation is unsure, and a real face may go on reacting.", "rev-vdW-DF2": 0.0, "r²SCAN+rVV10": 0.0, "optB88-vdW": 0.0, "RPBE": 0.0}], "agreement": {"margin": 25.0, "all methods but RPBE": {"on_each_member's_sign": {"agree": 0, "disagree": 0, "too_close_to_tell": 4}, "on_each_pair's_order": {"agree": 0, "disagree": 0, "too_close_to_tell": 6}}, "all methods": {"on_each_member's_sign": {"agree": 0, "disagree": 0, "too_close_to_tell": 4}, "on_each_pair's_order": {"agree": 0, "disagree": 0, "too_close_to_tell": 6}}, "r²SCAN+rVV10 against rev-vdW-DF2": {"on_each_member's_sign": {"agree": 0, "disagree": 0, "too_close_to_tell": 4}, "on_each_pair's_order": {"agree": 0, "disagree": 0, "too_close_to_tell": 6}, "mean_difference": 0.0, "mean_absolute_difference_as_percent_of_the_mean_size": null, "mean_absolute_difference_in_changes_between_members_as_percent_of_their_mean_size": null}, "optB88-vdW against rev-vdW-DF2": {"on_each_member's_sign": {"agree": 0, "disagree": 0, "too_close_to_tell": 4}, "on_each_pair's_order": {"agree": 0, "disagree": 0, "too_close_to_tell": 6}, "mean_difference": 0.0, "mean_absolute_difference_as_percent_of_the_mean_size": null, "mean_absolute_difference_in_changes_between_members_as_percent_of_their_mean_size": null}, "RPBE against rev-vdW-DF2": {"on_each_member's_sign": {"agree": 0, "disagree": 0, "too_close_to_tell": 4}, "on_each_pair's_order": {"agree": 0, "disagree": 0, "too_close_to_tell": 6}, "mean_difference": 0.0, "mean_absolute_difference_as_percent_of_the_mean_size": null, "mean_absolute_difference_in_changes_between_members_as_percent_of_their_mean_size": null}}}]}